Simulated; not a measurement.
{"material": "amorphous Si₉₅Sc₅ oxynitride with 8% N", "family": "silicate, aluminate and oxynitride glasses", "design": {"Al": 0, "Mg": 0, "Sr": 0, "La": 0, "Y": 0, "Sc": 5, "Ta": 0, "Ti": 0, "nitrogen": 8}, "nominal_atomic_percent": {"Si": 32.77, "Sc": 1.73, "O": 60.27, "N": 5.24}, "method": "One small cell of this glass, which a learned potential quenched from the melt. r²SCAN in the DFT code relaxed the atoms without spin, in a cell whose volume the potential had set, and HSE06 was run on the result. A gap lies between a cell's highest filled and lowest empty levels at Γ, so tail and defect states count. The formation energy is from the elements' crystals and O₂ and N₂ molecules, with no correction. The quench is many orders of magnitude faster than any real melt's, and the glass has no hydrogen or pores, so a deposited film may be denser or lighter. This composition may crystallise, unmix or lose nitrogen when it is really melted.", "check_against_measurements": "None of these values has been checked against measurements.", "atoms_in_the_cell": {"N": 4, "O": 49, "Sc": 2, "Si": 26}, "shows_crystalline_order": false, "formation_energy_ev_per_atom": -2.737, "r2scan_gap_ev": 3.392, "hse06_gap_ev": 4.637, "relaxation": {"converged": true, "steps": 9, "energy_change_ev": -0.105, "largest_force_left_ev_per_angstrom": 0.059}, "structure_from_the_learned_potential": {"cubic_cell_side_angstrom": 10.536, "positions_angstrom": {"N": [[3.563, 1.117, 5.868], [0.088, 9.866, 1.152], [8.467, 1.225, 1.626], [7.857, 8.775, 1.268]], "O": [[5.962, 1.886, 0.55], [4.867, 4.722, 1.801], [0.886, 6.485, 9.712], [9.64, 3.594, 2.781], [6.696, 6.418, 1.986], [0.538, 9.347, 4.011], [4.965, 9.32, 4.949], [4.635, 0.951, 3.257], [7.24, 8.316, 3.765], [10.515, 4.052, 9.43], [0.143, 2.247, 0.646], [9.044, 6.498, 2.788], [3.447, 1.237, 0.658], [2.649, 5.696, 5.582], [6.75, 2.683, 5.802], [4.554, 9.719, 7.486], [8.976, 1.512, 6.402], [0.43, 5.422, 4.069], [3.494, 6.22, 0.064], [0.759, 5.045, 6.83], [6.643, 4.591, 3.919], [6.031, 5.375, 10.043], [5.941, 9.762, 9.716], [7.695, 5.52, 8.03], [1.02, 1.898, 6.428], [0.339, 5.282, 1.352], [7.157, 7.576, 9.349], [6.944, 8.263, 6.308], [0.209, 1.181, 3.101], [8.836, 5.836, 10.419], [2.444, 8.511, 9.557], [4.508, 3.355, 4.674], [4.76, 1.429, 8.872], [5.584, 5.134, 6.24], [0.099, 9.985, 6.657], [2.377, 10.221, 2.334], [2.324, 0.887, 8.419], [2.645, 2.178, 3.243], [8.531, 10.041, 9.871], [10.276, 1.384, 8.682], [0.494, 7.477, 5.76], [8.309, 2.685, 9.949], [2.487, 9.151, 5.851], [2.951, 6.058, 8.162], [7.322, 3.791, 1.559], [2.919, 3.434, 7.337], [7.216, 0.115, 5.043], [4.077, 3.614, 10.151], [6.806, 0.633, 7.553]], "Sc": [[1.735, 10.286, 9.955], [6.382, 6.631, 7.145]], "Si": [[6.397, 4.86, 2.358], [7.414, 1.26, 6.182], [5.548, 0.093, 8.395], [10.351, 1.031, 7.05], [7.475, 2.364, 0.797], [9.928, 2.573, 9.749], [9.896, 2.12, 2.11], [2.513, 1.844, 7.105], [0.889, 9.036, 5.571], [0.753, 10.226, 2.658], [8.97, 10.142, 0.956], [2.411, 4.963, 7.066], [1.002, 5.96, 5.462], [7.49, 5.957, 9.545], [5.899, 3.951, 5.224], [3.305, 1.006, 2.287], [3.888, 9.945, 6.007], [7.782, 7.526, 2.461], [3.848, 1.94, 4.382], [6.604, 9.134, 5.005], [10.067, 5.198, 2.756], [7.304, 8.977, 10.166], [4.572, 2.097, 10.309], [10.417, 5.411, 10.334], [4.589, 5.041, 0.223], [2.453, 6.885, 9.505]]}}, "structure_relaxed_by_dft": {"cubic_cell_side_angstrom": 10.536, "positions_angstrom": {"N": [[3.541, 1.122, 5.873], [0.068, 9.848, 1.131], [8.482, 1.235, 1.637], [7.869, 8.757, 1.277]], "O": [[5.992, 1.901, 0.532], [4.876, 4.673, 1.779], [0.909, 6.5, 9.727], [9.666, 3.599, 2.784], [6.662, 6.41, 1.99], [0.621, 9.374, 3.994], [4.938, 9.326, 4.949], [4.616, 0.955, 3.252], [7.218, 8.259, 3.788], [0.006, 4.071, 9.442], [0.15, 2.241, 0.631], [9.027, 6.471, 2.798], [3.485, 1.297, 0.646], [2.645, 5.706, 5.598], [6.682, 2.604, 5.74], [4.537, 9.715, 7.492], [8.956, 1.533, 6.344], [0.452, 5.421, 4.078], [3.533, 6.227, 0.069], [0.746, 5.085, 6.838], [6.607, 4.579, 3.929], [6.066, 5.383, 10.035], [5.93, 9.741, 9.705], [7.727, 5.534, 8.03], [1.017, 1.907, 6.424], [0.369, 5.292, 1.367], [7.169, 7.572, 9.376], [6.862, 8.198, 6.328], [0.227, 1.175, 3.087], [8.863, 5.837, 10.436], [2.5, 8.505, 9.603], [4.455, 3.368, 4.655], [4.782, 1.425, 8.856], [5.591, 5.066, 6.278], [0.068, 10.01, 6.622], [2.36, 10.273, 2.17], [2.293, 0.89, 8.46], [2.621, 2.179, 3.245], [8.473, 10.084, 9.903], [10.228, 1.437, 8.634], [0.502, 7.496, 5.744], [8.325, 2.734, 9.972], [2.48, 9.161, 5.89], [2.95, 6.061, 8.167], [7.338, 3.807, 1.577], [2.885, 3.439, 7.341], [7.225, 0.042, 5.046], [4.115, 3.643, 10.092], [6.81, 0.603, 7.539]], "Sc": [[1.836, 10.267, 10.081], [6.324, 6.576, 7.192]], "Si": [[6.384, 4.853, 2.366], [7.394, 1.214, 6.151], [5.55, 0.074, 8.385], [10.324, 1.053, 7.017], [7.498, 2.386, 0.81], [9.936, 2.597, 9.741], [9.918, 2.131, 2.11], [2.491, 1.84, 7.133], [0.897, 9.053, 5.569], [0.756, 10.23, 2.623], [8.951, 10.15, 0.967], [2.391, 4.971, 7.07], [1.01, 5.98, 5.47], [7.532, 5.961, 9.543], [5.868, 3.916, 5.221], [3.306, 1.05, 2.268], [3.879, 9.95, 6.013], [7.761, 7.501, 2.472], [3.824, 1.941, 4.381], [6.572, 9.081, 5.022], [10.084, 5.204, 2.764], [7.294, 8.971, 10.185], [4.611, 2.126, 10.279], [10.443, 5.417, 10.354], [4.629, 5.045, 0.214], [2.474, 6.877, 9.524]]}}, "run_times": ["a learned potential's quench at 7 K/ps in LAMMPS, 4 melts to a run, 4 runs (400 atoms): 3,552 to 3,651 s each on 4 vCPUs (AMD EPYC).", "a learned potential's quench of 6 small cells in LAMMPS (81 atoms): 199 s on 4 vCPUs (AMD EPYC).", "r²SCAN relaxation, 6 runs (79 to 81 atoms): 34 to 63 s each on 16 vCPUs (Intel Xeon).", "r²SCAN single point, 6 runs (79 to 81 atoms): 8 to 12 s each on 16 vCPUs (Intel Xeon).", "HSE06 single point, 6 runs (79 to 81 atoms): 26 to 40 s each on 16 vCPUs (Intel Xeon)."]}